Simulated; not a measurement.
{"series": "Core-level shifts of the host's atoms around a guest on a site of Al next to an interstitial Cu in α-Al₂O₃", "what_changes": "the guest and the charge, and with them at times the shape or the kind of site", "about": "These values are gathered from the members' own records, and the series may have further members that aren't given here. A pair of members is compared in the methods that have both. The methods disagree on it if two put it in opposite orders, each by more than any stated margin, and it's otherwise too close to tell if one is within that margin. Signs are counted likewise. A percentage is null where the mean size is within the margin. Agreement between methods doesn't show that they're right.", "quantities": [{"quantity": "the Al 2p shift of the defect's own Al, or else of the one whose bonds it changes most, or if our count of bonds finds none, of the one within 5.5 Å that has the largest initial-state shift, against its own site in the perfect crystal (or, if it's on none, the mean of the sites), in eV", "methods_and_checks": ["Each is a ΔSCF shift in VASP, with a whole core hole, on r²SCAN's structure in a cell of 190 sites, and is positive for a higher binding energy. A small v is a vacancy. This method missed its lab check: r²SCAN's shifts of hosts' atoms were a mean 56% off those measured for the same bonds at surfaces, at interfaces and in films, mostly too large at charged defects and too small at neutral ones, and its shifts of guests were 89% off. That of Si–H in silicon had the wrong sign, and no metal's line was checked. In our tests on a few gas molecules, the frozen core of this PAW file for Al put two Al 2p shifts a mean 0.15 eV (12%) off all-electron ΔSCF's in PySCF."], "members": [{"member": "Ca_Al–Cu_i(0)", "note": "The Al is on or near a site of its own, 2.2 Å from the nearest part of the defect, and has 6 O at 1.80 to 2.14 Å and 1 Cu at 2.17 Å. Another Al's initial-state shift in r²SCAN is the other way, +0.34 eV against this one's -0.02.", "r²SCAN": -0.25, "HSE06": -0.14, "PBEsol": -0.22}, {"member": "La_Al–Cu_i(+1)", "note": "The Al is on or near a site of its own, 2.2 Å from the nearest part of the defect, and has 6 O at 1.81 to 2.11 Å and 1 Cu at 2.17 Å.", "r²SCAN": 0.17, "HSE06": 0.27, "PBEsol": 0.18}, {"member": "Zn_Al–Cu_i(0)", "note": "The Al is on or near a site of its own, 2.2 Å from the nearest part of the defect, and has 6 O at 1.78 to 2.17 Å and 1 Cu at 2.17 Å. Another Al's initial-state shift in r²SCAN is the other way, +0.29 eV against this one's -0.08.", "r²SCAN": -0.32, "HSE06": -0.2, "PBEsol": -0.29}], "agreement": {"margin": 0.1, "all methods": {"on_each_member's_sign": {"agree": 3, "disagree": 0}, "on_each_pair's_order": {"agree": 2, "disagree": 0, "too_close_to_tell": 1}}, "HSE06 against r²SCAN": {"on_each_member's_sign": {"agree": 3, "disagree": 0}, "on_each_pair's_order": {"agree": 2, "disagree": 0, "too_close_to_tell": 1}, "mean_difference": 0.11, "mean_absolute_difference_as_percent_of_the_mean_size": 44.6, "mean_absolute_difference_in_changes_between_members_as_percent_of_their_mean_size": 4.1}, "PBEsol against r²SCAN": {"on_each_member's_sign": {"agree": 3, "disagree": 0}, "on_each_pair's_order": {"agree": 2, "disagree": 0, "too_close_to_tell": 1}, "mean_difference": 0.0233, "mean_absolute_difference_as_percent_of_the_mean_size": 9.5, "mean_absolute_difference_in_changes_between_members_as_percent_of_their_mean_size": 4.1}}}, {"quantity": "the O 1s shift of any O that is bonded to H, or else of the defect's own O, or else of the one whose bonds it changes most, or if our count of bonds finds none, of the one within 5.5 Å that has the largest initial-state shift, against its own site in the perfect crystal (or, if it's on none, the mean of the sites), in eV", "methods_and_checks": ["Each is a ΔSCF shift in VASP, with a whole core hole, on r²SCAN's structure in a cell of 190 sites, and is positive for a higher binding energy. A small v is a vacancy. This method missed its lab check: r²SCAN's shifts of hosts' atoms were a mean 56% off those measured for the same bonds at surfaces, at interfaces and in films, mostly too large at charged defects and too small at neutral ones, and its shifts of guests were 89% off. That of Si–H in silicon had the wrong sign, and no metal's line was checked."], "members": [{"member": "Ga_Al–Cu_i(+1)", "note": "The O is on or near a site of its own, 1.9 Å from the nearest part of the defect, and has 3 Al at 1.85 to 1.98 Å and 1 Ga at 1.87 Å.", "r²SCAN": 0.48, "HSE06": 0.51, "PBEsol": 0.49}, {"member": "La_Al–Cu_i(+1)", "note": "The O is on or near a site of its own, 2.5 Å from the nearest part of the defect, and has 3 Al at 1.81 to 1.86 Å and 1 La at 2.54 Å.", "r²SCAN": 0.12, "HSE06": 0.15, "PBEsol": 0.11}, {"member": "Mg_Al–Cu_i(0)", "note": "The O is on or near a site of its own, 2.1 Å from the nearest part of the defect, and has 3 Al at 1.84 to 1.95 Å, 1 Cu at 2.08 Å and 1 Mg at 2.09 Å. Another O's initial-state shift in r²SCAN is the other way, +0.37 eV against this one's -0.04.", "r²SCAN": -0.29, "HSE06": -0.27, "PBEsol": -0.26}], "agreement": {"margin": 0.1, "all methods": {"on_each_member's_sign": {"agree": 3, "disagree": 0}, "on_each_pair's_order": {"agree": 3, "disagree": 0}}, "HSE06 against r²SCAN": {"on_each_member's_sign": {"agree": 3, "disagree": 0}, "on_each_pair's_order": {"agree": 3, "disagree": 0}, "mean_difference": 0.0267, "mean_absolute_difference_as_percent_of_the_mean_size": 9.0, "mean_absolute_difference_in_changes_between_members_as_percent_of_their_mean_size": 1.3}, "PBEsol against r²SCAN": {"on_each_member's_sign": {"agree": 3, "disagree": 0}, "on_each_pair's_order": {"agree": 3, "disagree": 0}, "mean_difference": 0.01, "mean_absolute_difference_as_percent_of_the_mean_size": 5.6, "mean_absolute_difference_in_changes_between_members_as_percent_of_their_mean_size": 5.2}}}]}